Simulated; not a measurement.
{"material": "amorphous Ge₃₅Si₈S₅₇", "family": "chalcogenide glasses", "design": {"Ge": 35, "As": 0, "Sb": 0, "Si": 8, "Ga": 0, "chalcogens": {"S": 100}}, "nominal_atomic_percent": {"Ge": 35, "Si": 8, "S": 57.0}, "method": "One small cell of this glass, which a learned potential quenched from the melt. r²SCAN-D3 in the DFT code relaxed the atoms without spin, in a cell whose volume the potential had set, and HSE06 was run on the result. A gap lies between a cell's highest filled and lowest empty levels at Γ. The gap without tail states leaves about four orbitals per hundred atoms out of each band. The formation energy is from the elements' crystals, with no correction. The quench is many orders of magnitude faster than any real melt's, and the glass has no hydrogen or pores, so a deposited film may be denser or lighter. This composition may crystallise or unmix when it is really melted. In tests r²SCAN-D3 lowered the potential's resting cells by 20 to 75 meV/atom, so the potential's structures are approximate.", "check_against_measurements": "None of these values has been checked against measurements.", "atoms_in_the_cell": {"Ge": 28, "S": 45, "Si": 6}, "shows_crystalline_order": false, "formation_energy_ev_per_atom": -0.307, "r2scan_gap_ev": 0.843, "r2scan_gap_without_tail_states_ev": 2.018, "hse06_gap_ev": 1.248, "hse06_gap_without_tail_states_ev": 2.536, "relaxation": {"converged": true, "steps": 16, "energy_change_ev": -1.773, "largest_force_left_ev_per_angstrom": 0.075}, "structure_from_the_learned_potential": {"cubic_cell_side_angstrom": 12.654, "positions_angstrom": {"Ge": [[4.545, 10.076, 10.193], [12.644, 10.13, 2.228], [10.994, 6.916, 3.358], [5.438, 2.845, 10.657], [6.104, 9.324, 1.56], [3.538, 7.128, 11.661], [0.172, 7.466, 0.144], [8.293, 10.515, 11.184], [9.316, 9.909, 8.229], [2.255, 1.362, 10.347], [4.009, 5.84, 2.303], [2.73, 3.783, 12.653], [5.253, 0.479, 2.861], [3.37, 4.307, 9.001], [0.247, 8.483, 6.752], [3.058, 10.798, 2.497], [7.604, 5.397, 9.277], [7.107, 12.647, 8.417], [2.695, 12.505, 6.025], [10.846, 8.761, 5.151], [2.822, 8.952, 6.312], [5.134, 8.157, 5.172], [9.409, 8.344, 0.796], [2.441, 6.194, 7.379], [8.499, 11.602, 5.336], [6.874, 0.47, 0.845], [7.926, 2.813, 4.378], [5.897, 1.431, 5.078]], "S": [[8.279, 9.334, 2.414], [7.726, 3.166, 2.094], [8.168, 8.229, 11.612], [3.072, 0.502, 2.468], [4.39, 0.772, 10.293], [11.239, 3.19, 6.813], [8.961, 12.62, 1.652], [10.345, 1.978, 3.945], [8.656, 9.235, 6.004], [0.349, 7.793, 2.58], [2.362, 4.945, 5.438], [0.187, 6.426, 7.692], [6.217, 12.091, 6.248], [2.176, 8.689, 12.42], [4.794, 3.048, 0.242], [9.888, 6.278, 1.469], [8.238, 4.837, 11.574], [11.12, 10.616, 3.93], [6.914, 10.311, 9.13], [1.385, 2.085, 12.273], [10.648, 2.712, 0.396], [7.8, 3.328, 8.088], [5.181, 4.296, 3.476], [9.347, 12.169, 7.511], [3.577, 7.636, 3.5], [2.122, 10.563, 4.735], [11.289, 9.489, 0.192], [12.08, 5.053, 4.065], [8.691, 4.92, 4.938], [10.637, 2.689, 9.92], [6.302, 11.078, 12.499], [5.141, 6.423, 0.429], [1.745, 2.712, 8.675], [2.056, 4.881, 1.813], [7.622, 1.474, 11.347], [3.187, 10.758, 7.866], [12.53, 9.698, 8.662], [5.405, 10.86, 3.328], [9.812, 5.867, 8.608], [0.534, 12.645, 6.888], [2.245, 5.321, 10.989], [1.044, 12.14, 10.351], [4.601, 7.768, 9.819], [4.697, 2.739, 6.518], [5.449, 6.127, 6.457]], "Si": [[9.837, 3.796, 8.296], [9.445, 1.987, 1.954], [9.188, 2.977, 11.469], [10.549, 3.959, 4.946], [1.143, 11.362, 8.406], [4.428, 4.561, 5.438]]}}, "structure_relaxed_by_dft": {"cubic_cell_side_angstrom": 12.654, "positions_angstrom": {"Ge": [[4.462, 10.049, 10.165], [0.082, 10.136, 2.026], [11.04, 7.052, 3.268], [5.126, 2.837, 10.021], [6.207, 9.427, 1.558], [3.456, 7.079, 11.685], [0.04, 7.386, 0.057], [8.047, 10.483, 11.067], [9.679, 9.908, 8.523], [1.951, 1.313, 10.2], [3.964, 5.789, 2.302], [2.759, 3.625, 12.612], [5.369, 0.527, 2.845], [3.031, 4.278, 9.1], [0.266, 8.303, 6.611], [3.252, 10.832, 2.485], [7.365, 5.078, 9.369], [7.256, 0.245, 8.64], [3.026, 12.103, 5.836], [11.005, 8.887, 4.995], [2.851, 8.577, 6.298], [5.215, 7.951, 5.25], [9.348, 8.413, 0.716], [2.392, 6.101, 7.405], [9.364, 12.012, 5.87], [6.975, 0.503, 0.811], [7.713, 3.349, 4.197], [6.217, 1.54, 5.004]], "S": [[8.396, 9.532, 2.346], [7.714, 3.471, 1.968], [7.953, 8.198, 11.674], [3.176, 0.612, 2.83], [4.038, 0.772, 9.773], [11.278, 3.318, 6.842], [8.821, 0.107, 2.087], [9.974, 2.227, 4.138], [9.118, 9.532, 6.145], [0.391, 7.81, 2.483], [2.256, 4.659, 5.561], [0.115, 6.375, 7.675], [6.941, 12.427, 6.182], [2.043, 8.646, 12.287], [4.841, 3.093, 12.353], [9.84, 6.378, 1.511], [8.197, 4.674, 11.653], [11.322, 10.692, 3.758], [6.626, 10.311, 9.117], [1.388, 1.933, 12.299], [10.752, 2.692, 0.554], [7.92, 3.046, 8.046], [5.116, 4.19, 3.483], [9.607, 12.27, 8.282], [3.591, 7.552, 3.53], [2.178, 10.32, 4.552], [11.277, 9.427, 0.036], [11.989, 5.168, 4.046], [8.605, 5.189, 5.117], [10.729, 2.696, 10.01], [6.192, 11.242, 12.561], [5.054, 6.384, 0.462], [1.289, 2.891, 8.798], [2.094, 4.659, 1.844], [7.911, 1.24, 11.5], [3.004, 10.364, 7.936], [12.279, 9.712, 8.359], [5.563, 10.967, 3.376], [9.525, 5.86, 8.642], [0.897, 0.071, 6.705], [2.131, 5.273, 11.088], [0.723, 12.083, 10.197], [4.67, 7.696, 9.957], [4.699, 2.465, 6.34], [5.317, 5.952, 6.526]], "Si": [[9.849, 3.813, 8.379], [9.376, 2.157, 2.029], [9.31, 2.939, 11.574], [10.474, 4.174, 5.087], [1.037, 11.352, 8.243], [4.317, 4.414, 5.467]]}}, "run_times": ["a learned potential's quench at 0.5 K/ps in LAMMPS, 4 melts to a run, 4 runs (400 atoms): 4,792 to 6,111 s each on 4 vCPUs (Intel Xeon).", "a learned potential's quench of 6 small cells in LAMMPS (79 atoms): 277 s on 4 vCPUs (AMD EPYC).", "r²SCAN-D3 relaxation, 6 runs (79 to 81 atoms): 75 to 143 s each on 16 vCPUs (AMD EPYC, Intel Xeon).", "r²SCAN-D3 single point, 6 runs (79 to 81 atoms): 8 to 13 s each on 16 vCPUs (AMD EPYC, Intel Xeon).", "HSE06 single point, 6 runs (79 to 81 atoms): 15 to 44 s each on 16 vCPUs (AMD EPYC, Intel Xeon)."]}